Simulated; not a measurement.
{"formula": "Ba2GaGeAs", "space_group": "P2_1/m", "property": "band gap", "method": {"name": "HSE06, without phonons or spin–orbit coupling, but for the values that name the coupling", "program": "dft", "known_error": "In our tests on 27 semiconductors to which it gave under 1 eV, HSE06 missed the measured gap by 0.2 eV on average."}, "notes": ["HSE06's band edges were sought on its k-mesh, at points where the ground state's bands lie at or near their edges, and where its own levels pointed to a narrower gap. So a place that symmetry doesn't fix is usually taken from those bands, and is only rough.", "The change that spin–orbit coupling makes to the gap is from HSE06 made self-consistent with it.", "Coordinates of k are in the reciprocal axes of the conventional cell."], "caution": "The crystal's structure or ground state is in some doubt; see the notes after the results.", "values": {"band_gap_eV": 0.27, "gap_type": "indirect", "valence_top_at": "Γ", "conduction_bottom_at": "near k = (0.37, 0.43, −0.29)", "least_direct_gap_eV": 0.51, "least_direct_gap_at": "near k = (0.1, 0, −0.01)", "band_gap_with_spin_orbit_eV": 0.26, "least_direct_gap_with_spin_orbit_eV": 0.52}, "structure": {"cell": {"a": 7.968, "b": 4.389, "c": 9.876, "beta": 106.4}, "sites": [["Ba", "2e", 0.2054, 0.25, 0.4162], ["Ba", "2e", 0.2348, 0.25, 0.9549], ["Ga", "2e", 0.5192, 0.25, 0.7397], ["Ge", "2e", 0.6517, 0.25, 0.2967], ["As", "2e", 0.8298, 0.25, 0.8241]], "relaxed_in": "r²SCAN+rVV10", "starting_structure": "a guess, made by putting other elements into a structure that a learned potential had relaxed, and scaling its cell"}, "ground_state": {"method": "r²SCAN+rVV10", "program": "dft", "energy_above_hull_meV_per_atom": 87, "band_gap_eV": 0.0, "magnetic_order": "none"}, "notes_on_the_results": {"notes": ["The remaining notes are on the crystal's structure and ground state.", "The ground state's bands, in r²SCAN+rVV10, touch or overlap only slightly, and that functional can close a real gap."]}, "run_times": {"this_property": ["HSE06 single point with band energies, 11 runs (10 atoms): from 15 s (12 k-points, bands at 10 k-points) to 41 s (50 k-points, bands at 10 k-points) on 16 vCPUs (AMD EPYC), summing to 4.9 min.", "r²SCAN+SOC single point with band energies (10 atoms, 36 k-points, with a search for the band edges over many further k-points): 19 s on 16 vCPUs (AMD EPYC).", "HSE06+SOC single point with band energies, 3 runs (10 atoms, 30 k-points): from 1.7 min (bands at 2 k-points) to 2.0 min (bands at 13 k-points) on 32 vCPUs (AMD EPYC), summing to 5.6 min.", "r²SCAN single point, 2 runs (10 atoms): 9 s (32 k-points) and 17 s (120 k-points) on 4 vCPUs (AMD EPYC).", "r²SCAN single point with band energies (10 atoms, 72 k-points, bands at 137 k-points): 15 s on 16 vCPUs (AMD EPYC).", "r²SCAN single point with band energies, 2 runs (10 atoms, 72 k-points): 13 s (bands at 11 k-points) and 16 s (bands at 21 k-points) on 4 vCPUs (AMD EPYC).", "Together these used 4.5 vCPU-hours."]}}